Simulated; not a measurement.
{"material": "Fm-3m RbI(110) on P4mm PbTiO₃(210)", "family": "junctions of semiconductors and insulators", "design": {"substrate": "PbTiO3", "film": "RbI", "fit": 1}, "method": "One abrupt interface between two stoichiometric slabs in vacuum, at 0 K, with the film strained to the substrate. Indices are on the axes of each space group's standard setting. Each crystal was relaxed beforehand in r²SCAN+rVV10 in VASP. The learned potential PET-MAD ranked its faces and endings, and with D3 chose the arrangement, and but for magnetic metals and some other magnets set the film's thinning and inner displacements and each slab's far face, which DFT holds as they are. r²SCAN+rVV10 in our DFT code (PAW, 480 eV, dipole correction) relaxed up to 6 Å on each side of the interface, and the same atoms of each slab alone, for up to three pairs of endings. The values are those of the pair with the highest work of separation less the cost of its two cuts, which is the potential's less what the bare slabs gain in DFT. Band edges are those of the unstrained bulk crystals in HSE06, plus any spin–orbit shift from r²SCAN in VASP, lined up by the atoms' potentials in each slab's middle, and followed to the interface along any field there.", "check_against_measurements": {"summary": "The valence offsets were compared with published measurements on 103 pairs, whatever face was measured, and the conduction offsets on 40, many of them derived from measured gaps. They were 0.91 and 0.93 eV off (root mean square). Half of the valence offsets were within 0.38 eV, but 19 missed by over 1 eV, and the worst by 3.9 eV. Sorted afterwards, those with a face that is said to be made neutral by a partly filled plane, or with a warning of a field, did no better than predicting no change, and those with a gap of over 6 eV were about 1.2 eV off. The work and the dipole are unchecked. About a fifth of the library was added after this comparison: most of its magnets, ordered alloys and semimetals, every crystal of over 24 atoms, and those with Pr, Nd or a noble gas.", "properties": {"valence offset": {"bar": "missed, with a mean error in a change of 0.92 eV, against a bar of 0.35 and 1.76 for predicting no change", "least_change_taken_as_resolved": "0.95 eV"}, "conduction offset": {"bar": "missed, with a mean error in a change of 0.70 eV, against a bar of 0.35 and 1.42 for predicting no change", "least_change_taken_as_resolved": "0.95 eV"}}}, "known_limit": "Our DFT code often warns that a k-mesh, which is shifted off Γ, lacks the crystal's symmetry. For 107 bulk crystals with that warning, the HSE06 gaps were within 0.1 eV of VASP's. Its effect on the slabs is untested.", "warnings": ["Nothing tests whether the two crystals would react, or whether this interface could be grown. Other faces, endings or oxygen contents can give very different values."], "caution": "Some of these results are doubtful; see the notes after them.", "substrate": {"formula": "PbTiO3", "space_group": "P4mm", "lattice_lengths_A": [3.895, 3.895, 4.133], "face": "(210)", "cells_in_the_ending": 1, "outer_planes_before_relaxing": "TiO₂, PbO at 0.9 Å, TiO₂ at 1.7 Å, PbO at 2.6 Å", "hse06_gap_eV": 2.86, "r2scan_rvv10_gap_without_spin_orbit_coupling_eV": 2.0, "spin_orbit_coupling_included": true, "bare_ionisation_energy_eV": 6.46, "bare_electron_affinity_eV": 3.6}, "film": {"formula": "RbI", "space_group": "Fm-3m", "lattice_lengths_A": [7.315, 7.315, 7.315], "face": "(110)", "cells_in_the_ending": 1, "outer_planes_before_relaxing": "RbI, RbI at 2.6 Å", "note": "The lattice lengths are the unstrained crystal's, and the bare levels the strained film's.", "hse06_gap_eV": 4.61, "r2scan_rvv10_gap_without_spin_orbit_coupling_eV": 4.42, "spin_orbit_coupling_included": true, "bare_ionisation_energy_eV": 5.9, "bare_electron_affinity_eV": 1.3}, "fit": "3 cells of RbI(110) on 3 of PbTiO₃(210), with [1-1-2] along [1-20], in 108.0 Å² and 207 atoms; the film is strained by −2.1% and −2.8% in the plane and +1.9% along its normal", "values": {"valence_offset_eV": -0.1, "conduction_offset_eV": 1.64, "work_of_separation_J_per_m2": 0.61, "shortest_distance_across_A": 2.73, "interface_dipole_eV": -0.66, "alignment": "between types I and II, as the two valence edges are nearly level"}, "standard_errors": {}, "definitions": {"valence_offset_eV": "The film's valence edge less the substrate's.", "conduction_offset_eV": "The film's conduction edge less the substrate's.", "work_of_separation_J_per_m2": "The energy to part the interface into two relaxed slabs, with the film still strained.", "shortest_distance_across_A": "The shortest distance between an atom of the substrate and one of the film.", "interface_dipole_eV": "How far joining raises the film's levels against the substrate's, from where a common vacuum level puts them."}, "search": ["the learned potential PET-MAD, with D3's dispersion, relaxed 32 placings of 2 pairs of endings, and has a work of separation of 0.65 J/m² for this one", "PbTiO₃ ends, before relaxing and in one cell of its face, in TiO₂, PbO at 0.9 Å, TiO₂ at 1.7 Å, PbO at 2.6 Å", "RbI ends, before relaxing and in one cell of its face, in RbI, RbI at 2.6 Å"], "other_endings": ["in the same DFT with PbTiO₃ ending in PbO, TiO₂ at 0.9 Å, PbO at 1.7 Å, TiO₂ at 2.6 Å, which ranks 0.26 J/m² behind: valence offset −0.45 eV, conduction offset +1.30 eV, dipole −0.63 eV and work of separation 0.39 J/m² (its joined cell's furthest atom, of Pb, moved 1.65 Å; less sure, for a rearranged joined cell)"], "bonding": "shortest distance across 2.73 Å (I–Ti, the film's atom first); contacts within 1.17 times their covalent radii and 0.7 Å of both atoms' shortest: I–Ti 1.9 per nm² at 2.73–3.11 Å, Rb–O 7.4 per nm² at 2.78–3.30 Å, I–Pb 0.9 per nm² at 3.28 Å, Rb–Pb 0.9 per nm² at 3.60 Å, Rb–Ti 1.9 per nm² at 3.64–3.68 Å", "structure": {"cell_A": [[0.0, 8.71, 0.0], [-12.399, 0.0, 0.0], [0.0, 0.0, 50.4]], "symbols": "Pb O Ti O O Pb O Ti O O Pb O Ti O O Pb O Ti O O Pb O Ti O O Pb O Ti O O Pb O Ti O O Pb O Ti O O Pb O Ti O O Pb O Ti O O Pb O Ti O O Pb O Ti O O Pb O Ti O O Pb O Ti O O Pb O Ti O O Pb O Ti O O Pb O Ti O O Pb O Ti O O Pb O Ti O O Pb O Ti O O Pb O Ti O O Pb O Ti O O Pb O Ti O O Pb O Ti O O Pb O Ti O O Pb O Ti O O Pb O Ti O O Pb O Ti O O Pb O Ti O O Pb O Ti O O Pb O Ti O O Pb O Ti O O Pb O Ti O O Rb I Rb I Rb I Rb I Rb I Rb I Rb I Rb I Rb I Rb I Rb I Rb I Rb I Rb I Rb I Rb I Rb I Rb I Rb I Rb I Rb I", "substrate_atoms": 165, "positions_from_the_learned_potential_A": [[-8.04, 5.2, 7.24], [-5.78, 1.32, 6.83], [-6.08, 2.6, 8.0], [-7.9, 2.9, 7.88], [-5.73, 7.06, 7.84], [-8.41, 0.12, 8.03], [-5.78, 4.51, 8.35], [-6.0, 6.26, 9.45], [-7.84, 6.03, 9.42], [-5.75, 1.75, 9.58], [-8.21, 3.52, 10.57], [-5.75, 7.82, 10.49], [-6.06, 0.83, 11.29], [-7.82, 0.87, 11.33], [-5.71, 5.17, 11.25], [-8.25, 6.97, 12.16], [-5.72, 2.61, 12.16], [-6.04, 4.36, 13.03], [-7.82, 4.36, 13.03], [-5.72, 8.71, 13.03], [-8.25, 1.74, 13.9], [-5.72, 6.1, 13.9], [-6.04, 7.84, 14.77], [-7.82, 7.84, 14.77], [-5.72, 3.48, 14.77], [-8.25, 5.23, 15.64], [-5.72, 0.87, 15.64], [-6.04, 2.61, 16.51], [-7.82, 2.61, 16.51], [-5.72, 6.97, 16.51], [-8.25, 0.0, 17.38], [-5.72, 4.36, 17.38], [-6.04, 6.1, 18.25], [-7.82, 6.1, 18.25], [-5.72, 1.74, 18.25], [-8.25, 3.48, 19.12], [-5.72, 7.84, 19.12], [-6.04, 0.87, 19.99], [-7.82, 0.87, 19.99], [-5.72, 5.23, 19.99], [-8.27, 6.95, 20.85], [-5.7, 2.63, 20.9], [-5.97, 4.42, 21.73], [-7.75, 4.4, 21.81], [-5.74, 0.1, 21.75], [-8.19, 1.46, 22.42], [-5.64, 6.08, 22.63], [-5.96, 7.8, 23.71], [-7.77, 7.76, 23.48], [-5.79, 3.51, 23.64], [-8.2, 5.38, 24.13], [-5.82, 0.9, 24.57], [-6.34, 2.53, 25.03], [-8.1, 2.72, 25.28], [-5.66, 6.89, 25.2], [-3.91, 5.2, 7.24], [-1.65, 1.32, 6.83], [-1.95, 2.6, 8.0], [-3.77, 2.9, 7.88], [-1.6, 7.06, 7.84], [-4.28, 0.12, 8.03], [-1.65, 4.51, 8.35], [-1.86, 6.26, 9.45], [-3.7, 6.03, 9.42], [-1.62, 1.75, 9.58], [-4.08, 3.52, 10.57], [-1.62, 7.82, 10.49], [-1.93, 0.83, 11.29], [-3.69, 0.87, 11.33], [-1.58, 5.17, 11.25], [-4.12, 6.97, 12.16], [-1.59, 2.61, 12.16], [-1.9, 4.36, 13.03], [-3.69, 4.36, 13.03], [-1.59, 8.71, 13.03], [-4.12, 1.74, 13.9], [-1.59, 6.1, 13.9], [-1.9, 7.84, 14.77], [-3.69, 7.84, 14.77], [-1.59, 3.48, 14.77], [-4.12, 5.23, 15.64], [-1.59, 0.87, 15.64], [-1.9, 2.61, 16.51], [-3.69, 2.61, 16.51], [-1.59, 6.97, 16.51], [-4.12, 0.0, 17.38], [-1.59, 4.36, 17.38], [-1.9, 6.1, 18.25], [-3.69, 6.1, 18.25], [-1.59, 1.74, 18.25], [-4.12, 3.48, 19.12], [-1.59, 7.84, 19.12], [-1.9, 0.87, 19.99], [-3.69, 0.87, 19.99], [-1.59, 5.23, 19.99], [-4.12, 7.01, 20.92], [-1.56, 2.6, 20.9], [-1.9, 4.43, 21.84], [-3.69, 4.3, 21.8], [-1.55, 0.05, 21.71], [-4.1, 1.71, 22.5], [-1.73, 6.18, 22.47], [-1.97, 7.89, 23.55], [-3.78, 7.93, 23.38], [-1.53, 3.65, 23.57], [-3.94, 5.48, 24.5], [-1.6, 0.86, 24.36], [-1.14, 2.54, 25.03], [-2.05, 2.9, 26.4], [-2.0, 6.84, 25.03], [-12.17, 5.2, 7.24], [-9.91, 1.32, 6.83], [-10.21, 2.6, 8.0], [-12.03, 2.9, 7.88], [-9.86, 7.06, 7.84], [-0.14, 0.12, 8.03], [-9.92, 4.51, 8.35], [-10.13, 6.26, 9.45], [-11.97, 6.03, 9.42], [-9.88, 1.75, 9.58], [-12.35, 3.52, 10.57], [-9.89, 7.82, 10.49], [-10.2, 0.83, 11.29], [-11.95, 0.87, 11.33], [-9.84, 5.17, 11.25], [-12.38, 6.97, 12.16], [-9.86, 2.61, 12.16], [-10.17, 4.36, 13.03], [-11.96, 4.36, 13.03], [-9.86, 8.71, 13.03], [-12.38, 1.74, 13.9], [-9.86, 6.1, 13.9], [-10.17, 7.84, 14.77], [-11.96, 7.84, 14.77], [-9.86, 3.48, 14.77], [-12.38, 5.23, 15.64], [-9.86, 0.87, 15.64], [-10.17, 2.61, 16.51], [-11.96, 2.61, 16.51], [-9.86, 6.97, 16.51], [-12.38, 0.0, 17.38], [-9.86, 4.36, 17.38], [-10.17, 6.1, 18.25], [-11.96, 6.1, 18.25], [-9.86, 1.74, 18.25], [-12.38, 3.48, 19.12], [-9.86, 7.84, 19.12], [-10.17, 0.87, 19.99], [-11.96, 0.87, 19.99], [-9.86, 5.23, 19.99], [-0.04, 6.92, 20.9], [-9.84, 2.6, 20.9], [-10.22, 4.35, 21.73], [-11.96, 4.36, 21.7], [-9.84, 8.7, 21.7], [-12.34, 1.66, 22.35], [-9.78, 6.08, 22.54], [-10.22, 7.7, 23.63], [-12.03, 7.61, 23.55], [-9.92, 3.54, 23.53], [-12.38, 5.82, 25.05], [-9.98, 0.82, 24.21], [-9.99, 2.4, 24.96], [-11.7, 2.77, 25.51], [-9.94, 6.75, 25.11], [-3.33, 0.77, 43.49], [-5.41, 3.67, 43.57], [-3.35, 5.12, 40.97], [-1.27, 2.23, 40.97], [-3.33, 0.76, 38.31], [-1.27, 6.57, 38.31], [-3.33, 5.11, 35.67], [-1.27, 2.21, 35.67], [-3.33, 0.76, 33.04], [-5.4, 3.66, 33.04], [-3.31, 5.11, 30.34], [-1.43, 2.11, 30.62], [-3.41, 0.29, 26.78], [-5.37, 3.58, 27.35], [-11.6, 3.67, 43.49], [-1.27, 6.57, 43.57], [-11.61, 8.02, 40.97], [-9.54, 5.13, 40.97], [-11.6, 3.66, 38.31], [-9.53, 0.76, 38.31], [-11.6, 8.02, 35.67], [-9.53, 5.11, 35.67], [-11.6, 3.66, 33.04], [-1.27, 6.57, 33.04], [-11.48, 8.14, 30.48], [-9.45, 5.18, 30.28], [-12.04, 3.52, 28.18], [-0.97, 6.68, 28.07], [-7.47, 6.57, 43.49], [-9.54, 0.76, 43.57], [-7.48, 2.22, 40.97], [-5.4, 8.03, 40.97], [-7.47, 6.57, 38.31], [-5.4, 3.66, 38.31], [-7.47, 2.21, 35.67], [-5.4, 8.02, 35.67], [-7.47, 6.57, 33.04], [-9.53, 0.76, 33.04], [-7.41, 2.25, 30.39], [-5.41, 8.01, 30.08], [-7.66, 6.87, 27.38], [-9.58, 1.11, 27.79]], "relaxed_positions_A": [[-8.04, 5.2, 7.24], [-5.78, 1.32, 6.83], [-6.08, 2.6, 8.0], [-7.9, 2.9, 7.88], [-5.73, 7.06, 7.84], [-8.41, 0.12, 8.03], [-5.78, 4.51, 8.35], [-6.0, 6.26, 9.45], [-7.84, 6.03, 9.42], [-5.75, 1.75, 9.58], [-8.21, 3.52, 10.57], [-5.75, 7.82, 10.49], [-6.06, 0.83, 11.29], [-7.82, 0.87, 11.33], [-5.71, 5.17, 11.25], [-8.25, 6.97, 12.16], [-5.72, 2.61, 12.16], [-6.04, 4.36, 13.03], [-7.82, 4.36, 13.03], [-5.72, 8.71, 13.03], [-8.25, 1.74, 13.9], [-5.72, 6.1, 13.9], [-6.04, 7.84, 14.77], [-7.82, 7.84, 14.77], [-5.72, 3.48, 14.77], [-8.25, 5.23, 15.64], [-5.72, 0.87, 15.64], [-6.04, 2.61, 16.51], [-7.82, 2.61, 16.51], [-5.72, 6.97, 16.51], [-8.25, 0.0, 17.38], [-5.72, 4.36, 17.38], [-6.04, 6.1, 18.25], [-7.82, 6.1, 18.25], [-5.72, 1.74, 18.25], [-8.25, 3.48, 19.12], [-5.72, 7.84, 19.12], [-6.04, 0.87, 19.99], [-7.82, 0.87, 19.99], [-5.72, 5.23, 19.99], [-8.26, 6.96, 20.86], [-5.72, 2.64, 20.89], [-5.97, 4.41, 21.73], [-7.75, 4.4, 21.81], [-5.76, 0.11, 21.75], [-8.18, 1.48, 22.42], [-5.64, 6.09, 22.62], [-5.96, 7.78, 23.68], [-7.78, 7.75, 23.48], [-5.8, 3.52, 23.66], [-8.2, 5.36, 24.13], [-5.82, 0.9, 24.56], [-6.36, 2.53, 25.03], [-8.11, 2.73, 25.3], [-5.65, 6.88, 25.19], [-3.91, 5.2, 7.24], [-1.65, 1.32, 6.83], [-1.95, 2.6, 8.0], [-3.77, 2.9, 7.88], [-1.6, 7.06, 7.84], [-4.28, 0.12, 8.03], [-1.65, 4.51, 8.35], [-1.86, 6.26, 9.45], [-3.7, 6.03, 9.42], [-1.62, 1.75, 9.58], [-4.08, 3.52, 10.57], [-1.62, 7.82, 10.49], [-1.93, 0.83, 11.29], [-3.69, 0.87, 11.33], [-1.58, 5.17, 11.25], [-4.12, 6.97, 12.16], [-1.59, 2.61, 12.16], [-1.9, 4.36, 13.03], [-3.69, 4.36, 13.03], [-1.59, 8.71, 13.03], [-4.12, 1.74, 13.9], [-1.59, 6.1, 13.9], [-1.9, 7.84, 14.77], [-3.69, 7.84, 14.77], [-1.59, 3.48, 14.77], [-4.12, 5.23, 15.64], [-1.59, 0.87, 15.64], [-1.9, 2.61, 16.51], [-3.69, 2.61, 16.51], [-1.59, 6.97, 16.51], [-4.12, 0.0, 17.38], [-1.59, 4.36, 17.38], [-1.9, 6.1, 18.25], [-3.69, 6.1, 18.25], [-1.59, 1.74, 18.25], [-4.12, 3.48, 19.12], [-1.59, 7.84, 19.12], [-1.9, 0.87, 19.99], [-3.69, 0.87, 19.99], [-1.59, 5.23, 19.99], [-4.09, 6.99, 20.93], [-1.56, 2.61, 20.89], [-1.9, 4.42, 21.83], [-3.7, 4.31, 21.79], [-1.55, 0.05, 21.71], [-4.1, 1.68, 22.52], [-1.74, 6.18, 22.46], [-1.97, 7.88, 23.55], [-3.78, 7.96, 23.36], [-1.54, 3.64, 23.57], [-3.94, 5.44, 24.52], [-1.61, 0.86, 24.37], [-1.15, 2.53, 25.03], [-2.07, 2.92, 26.38], [-2.03, 6.83, 25.03], [-12.17, 5.2, 7.24], [-9.91, 1.32, 6.83], [-10.21, 2.6, 8.0], [-12.03, 2.9, 7.88], [-9.86, 7.06, 7.84], [-0.14, 0.12, 8.03], [-9.92, 4.51, 8.35], [-10.13, 6.26, 9.45], [-11.97, 6.03, 9.42], [-9.88, 1.75, 9.58], [-12.35, 3.52, 10.57], [-9.89, 7.82, 10.49], [-10.2, 0.83, 11.29], [-11.95, 0.87, 11.33], [-9.84, 5.17, 11.25], [-12.38, 6.97, 12.16], [-9.86, 2.61, 12.16], [-10.17, 4.36, 13.03], [-11.96, 4.36, 13.03], [-9.86, 8.71, 13.03], [-12.38, 1.74, 13.9], [-9.86, 6.1, 13.9], [-10.17, 7.84, 14.77], [-11.96, 7.84, 14.77], [-9.86, 3.48, 14.77], [-12.38, 5.23, 15.64], [-9.86, 0.87, 15.64], [-10.17, 2.61, 16.51], [-11.96, 2.61, 16.51], [-9.86, 6.97, 16.51], [-12.38, 0.0, 17.38], [-9.86, 4.36, 17.38], [-10.17, 6.1, 18.25], [-11.96, 6.1, 18.25], [-9.86, 1.74, 18.25], [-12.38, 3.48, 19.12], [-9.86, 7.84, 19.12], [-10.17, 0.87, 19.99], [-11.96, 0.87, 19.99], [-9.86, 5.23, 19.99], [-0.04, 6.91, 20.91], [-9.84, 2.61, 20.89], [-10.21, 4.36, 21.73], [-11.96, 4.36, 21.7], [-9.84, 8.71, 21.69], [-12.34, 1.66, 22.35], [-9.8, 6.08, 22.53], [-10.22, 7.69, 23.63], [-12.04, 7.61, 23.55], [-9.91, 3.54, 23.53], [-12.38, 5.81, 25.04], [-9.99, 0.82, 24.21], [-10.0, 2.4, 24.97], [-11.72, 2.78, 25.51], [-9.95, 6.74, 25.11], [-3.32, 0.77, 43.49], [-5.4, 3.67, 43.56], [-3.34, 5.13, 40.96], [-1.26, 2.23, 40.97], [-3.33, 0.76, 38.3], [-1.26, 6.57, 38.3], [-3.33, 5.12, 35.67], [-1.26, 2.22, 35.67], [-3.33, 0.76, 33.03], [-5.39, 3.67, 33.03], [-3.3, 5.13, 30.34], [-1.43, 2.11, 30.61], [-3.43, 0.27, 26.75], [-5.36, 3.56, 27.35], [-11.59, 3.67, 43.49], [-1.26, 6.58, 43.56], [-11.6, 8.03, 40.96], [-9.53, 5.13, 40.97], [-11.59, 3.67, 38.3], [-9.52, 0.76, 38.3], [-11.59, 8.02, 35.67], [-9.52, 5.12, 35.67], [-11.59, 3.67, 33.03], [-1.26, 6.57, 33.03], [-11.47, 8.14, 30.5], [-9.44, 5.18, 30.27], [-12.04, 3.53, 28.17], [-0.95, 6.71, 28.05], [-7.46, 6.58, 43.49], [-9.53, 0.77, 43.56], [-7.47, 2.22, 40.96], [-5.39, 8.04, 40.97], [-7.46, 6.57, 38.3], [-5.39, 3.67, 38.3], [-7.46, 2.22, 35.67], [-5.39, 8.02, 35.67], [-7.46, 6.57, 33.03], [-9.52, 0.76, 33.03], [-7.41, 2.25, 30.38], [-5.41, 8.0, 30.07], [-7.65, 6.9, 27.34], [-9.6, 1.1, 27.77]], "largest_force_eV_per_A": 0.028}, "notes_on_the_results": {"warnings": ["The joined cell has rearranged, moving an atom of O in PbTiO₃ by 2.0 Å, and another search could end elsewhere.", "Alone, the slab of PbTiO₃ has rearranged, moving an atom of O by 1.6 Å. Its bare levels are that slab's, and the work is measured against it."]}, "run_times": ["structure search with the learned potential PET-MAD and D3 (207 atoms): 888 s on 16 vCPUs (AMD EPYC).", "r²SCAN+rVV10 potentials and edges of a bulk crystal in our DFT code, 2 runs (2 to 5 atoms): 3 to 4 s each on 16 vCPUs (AMD EPYC).", "HSE06 band edges of a bulk crystal in our DFT code, 2 runs (2 to 5 atoms): 5 to 10 s each on 16 vCPUs (AMD EPYC).", "r²SCAN+rVV10 relaxation of a slab in our DFT code, 5 runs (42 to 207 atoms): 33 to 494 s each on 16 vCPUs (AMD EPYC, Intel Xeon).", "r²SCAN+rVV10 single point of a slab in our DFT code, 5 runs (42 to 207 atoms): 38 to 429 s each on 16 vCPUs (AMD EPYC, Intel Xeon)."]}